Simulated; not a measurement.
{"property": "how strain changes a point defect's energies", "host": "In0.5Ga0.5As ordered in (001) planes", "formula": "InGaAs2", "defect": "Hg on a site of Ga", "symbol": "Hg_Ga", "method": "Plane-wave PAW DFT, in a supercell of 256 sites with one k-point away from Γ, Gaussian smearing of 0.01 eV and no symmetry, at 0 K and without vibrations, dispersion or spin–orbit coupling. Each charge starts from its own lowest site, structure and spin, which a search of many sites, rebonded shapes and random moves had found in r²SCAN and HSE06, without strain. HSE06 relaxed the atoms to 0.005 eV/Å without strain, and to 0.01 at each strain of the series. DD-r²SCAN and r²SCAN each moved the atoms again, without strain. Each method has its own lattice and elastic constants, and its cutoff's middle is 390 eV in HSE06, 450 eV in DD-r²SCAN and 450 eV in r²SCAN. DD-r²SCAN is a dielectric-dependent global hybrid on r²SCAN, whose 8.0% of exact exchange is the inverse of r²SCAN's optical permittivity. Each relaxed cell was searched for lower electronic states. A strained one starts from the unstrained structure and magnetic order, so another form may come lower under strain. Dipoles come from the stress less the perfect supercell's, averaged over the defect's own symmetry. Charged formation energies have Kumagai and Oba's correction, with r²SCAN's static permittivity and its slope in the strain. Their dipoles take the band edge's own slope, in place of the program's estimated offset.", "known_error": "Against measurements, and as a share of their mean size, HSE06 missed the volumes of 12 dopants in Si, Ge, GaAs and diamond by 20% on average, the pressure shifts of 16 levels in Si, Ge, GaAs and InP by 19%, and the traceless dipoles of 6 defects in Si and diamond by 26%, with every clear sign right. Most of those levels' shifts are largely the band's own. No other host was checked, and so no oxide or nitride.", "definitions": "Strain and stress are positive in tension. The conventional cell's a lies along x and its b in the plane of x and y, and tensors are listed as xx, yy, zz, yz, xz and xy. The elastic dipole is minus the formation energy's slope in the strain, with the atoms' chemical potentials fixed. The relaxation volume is that energy's slope in the pressure, where 1 Å³ is 6.24 meV/GPa. It's the crystal's change of volume at a fixed number of sites. An atom's listed neighbours are only its nearest, and may leave out bonds that are over about a tenth longer. This ordered cell's [1 0 0] is zinc blende's [1 1 0]. A charged defect's values depend on where its electrons go, and have the Fermi level tied to the valence band's top unless they name the conduction band. Where a strain splits either edge, dipoles and slopes take its mean, while the series takes the highest valence state and the lowest conduction one. Under biaxial strain the crystal is a film on the named plane with a free face, and under uniaxial stress a bar along the named direction with free sides, both by linear elasticity. The values hold only for the printed form and its copies under the host's symmetry. Any form on an unlike site or along an unlike bond wasn't strained, though it can lie close in energy and have slopes of the other sign.", "notes": [], "host_crystal": {"space_group": "P-4m2", "a_b_c_Å": {"HSE06": [4.16, 4.16, 5.926], "DD-r²SCAN": [4.144, 4.144, 5.91], "r²SCAN": [4.153, 4.153, 5.922]}, "volume_per_atom_Å3": {"HSE06": 25.64, "DD-r²SCAN": 25.38, "r²SCAN": 25.54}, "bulk_modulus_GPa": {"HSE06": 64, "DD-r²SCAN": 66, "r²SCAN": 64}, "elastic_constants_in_HSE06_GPa": {"C11": 119, "C12": 24, "C13": 47, "C33": 100, "C44": 47, "C66": 25}, "band_gap_eV": {"HSE06": 0.61, "DD-r²SCAN": 0.67, "r²SCAN": 0.3}, "gap_under_pressure_meV_per_GPa": {"HSE06": 103.9, "DD-r²SCAN": 99.5, "r²SCAN": 96.0}, "dipole_to_add_per_unit_charge_for_the_conduction_band_in_HSE06_eV": [5.9, 5.9, 8.3, 0.0, 0.0, 0.0]}, "states": [{"charge": -1, "net_spin_μB": 0, "structure_in_HSE06": {"point_group_within_0.04_Å": "-42m", "in_words": "One Hg has 4 As at 2.63 Å, and lies on a site of Ga, which in the perfect crystal has 4 neighbours at a mean 2.49 Å.", "nearest_atoms_Å": ["Hg 0.00 0.00 0.00", "As 2.21 0.00 -1.43", "As -2.20 0.00 -1.43", "As 0.00 -2.20 1.43", "As 0.00 2.20 1.43"]}, "Bader_charges_and_volumes_in_HSE06": "Hg +0.14 e and 27.3 Å³; the perfect host's As -0.83 e and 31.3 Å³; the perfect host's Ga +0.83 e and 17.1 Å³; the perfect host's In +0.84 e and 22.9 Å³", "elastic_dipole_eV": {"HSE06": [3.5, 3.5, 5.3, 0.0, 0.0, 0.0], "DD-r²SCAN": [3.7, 3.7, 5.4, 0.0, 0.0, 0.0], "r²SCAN": [3.6, 3.6, 5.2, 0.0, 0.0, 0.0]}, "relaxation_volume_Å3": {"HSE06": 10.3, "DD-r²SCAN": 10.3, "r²SCAN": 10.3}, "relaxation_volume_with_the_Fermi_level_at_the_conduction_band_Å3": {"HSE06": -6.4, "DD-r²SCAN": -5.6, "r²SCAN": -5.1}, "slopes_of_the_formation_energy": {"meV_per_%_of_biaxial_strain": {"(0 0 1)": {"HSE06": -20, "DD-r²SCAN": -22, "r²SCAN": -21}}, "meV_per_%_of_strain_under_uniaxial_stress": {"[1 0 0]": {"HSE06": -10, "DD-r²SCAN": -11, "r²SCAN": -11}}}}], "agreement_of_the_methods": "Each of the defect's volumes and slopes has 3 methods. Of the 4 that aren't close to zero, they agree on every sign, and their range is a median 7% of the largest size.", "series_in_HSE06": {"hydrostatic_pressure": {"volume_change_%": [-1.5, 0.0, 1.5], "pressure_GPa": [1.0, 0.0, -0.92], "band_gap_eV": [0.708, 0.608, 0.509], "charge_-1": {"change_in_formation_energy_meV": [62, 0, -60], "mean_distance_from_Hg_to_its_4_nearest_As_Å": [2.613, 2.626, 2.639]}}, "biaxial_strain_on_(0 0 1)": {"strain_%": [-2.0, -1.0, 0.0, 1.0, 2.0], "stress_GPa": [-2.12, -1.02, 0.0, 0.96, 1.85], "volume_change_per_unit_strain": 1.05, "band_gap_eV": [0.675, 0.645, 0.608, 0.566, 0.484], "rise_of_the_valence_top_beyond_its_mean_slope_meV": [7, 2, 0, 1, 41], "what_spin–orbit_coupling_would_add_to_that_rise_meV": [1, 0, 0, 0, -10], "charge_-1": {"change_in_formation_energy_meV": [31, 18, 0, -22, -84], "mean_distance_from_Hg_to_its_4_nearest_As_Å": [2.605, 2.616, 2.626, 2.637, 2.648]}}, "uniaxial_stress_along_[1 0 0]": {"strain_%": [-1.0, 0.0, 1.0], "stress_GPa": [-0.99, 0.0, 0.95], "volume_change_per_unit_strain": 0.52, "band_gap_eV": [0.587, 0.608, 0.552], "rise_of_the_valence_top_beyond_its_mean_slope_meV": [39, 0, 36], "what_spin–orbit_coupling_would_add_to_that_rise_meV": [-29, 0, -25], "charge_-1": {"change_in_formation_energy_meV": [-30, 0, -46], "mean_distance_from_Hg_to_its_4_nearest_As_Å": [2.621, 2.626, 2.632]}}}, "run_times": ["HSE06 relaxation and search for lower states of the perfect supercell, in the DFT code (256 atoms): 104 s on one H200.", "HSE06 relaxation and search for lower states, in the DFT code (256 atoms): 108 s on one H100.", "HSE06 relaxations and searches for lower states under strain of the perfect supercell, in the DFT code, 3 runs (256 atoms): 194 to 353 s each on one H200.", "HSE06 relaxations and searches for lower states under strain, in the DFT code (256 atoms): 812 s on one H100.", "DD-r²SCAN relaxation and search for lower states of the perfect supercell, in the DFT code (256 atoms): 133 s on one H200.", "DD-r²SCAN relaxation and search for lower states, in the DFT code (256 atoms): 147 s on one H100.", "r²SCAN relaxation and search for lower states of the perfect supercell, in the DFT code (256 atoms): 312 s on 32 vCPUs (AMD EPYC).", "r²SCAN relaxation and search for lower states, in the DFT code (256 atoms): 531 s on 32 vCPUs (AMD EPYC 9755)."]}